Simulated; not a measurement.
{"material": "P-4m2 HgCdTe₂(001) [zincblende (100)] on P3₁21 Te(10-10)", "family": "junctions of semiconductors and insulators", "design": {"substrate": "Te", "film": "HgCdTe2", "fit": 1}, "method": "One abrupt interface between two stoichiometric slabs in vacuum, at 0 K, with the film strained to the substrate. Indices are on the axes of each space group's standard setting. Each crystal was relaxed beforehand in r²SCAN+rVV10 in VASP. The learned potential PET-MAD ranked its faces and endings, and with D3 chose the arrangement, and but for magnetic metals and some other magnets set the film's thinning and inner displacements and each slab's far face, which DFT holds as they are. r²SCAN+rVV10 in our DFT code (PAW, 480 eV, dipole correction) relaxed up to 6 Å on each side of the interface, and the same atoms of each slab alone, for up to three pairs of endings. The values are those of the pair with the highest work of separation less the cost of its two cuts, which is the potential's less what the bare slabs gain in DFT. Band edges are those of the unstrained bulk crystals in HSE06, plus any spin–orbit shift from r²SCAN in VASP, lined up by the atoms' potentials in each slab's middle, and followed to the interface along any field there.", "check_against_measurements": {"summary": "The valence offsets were compared with published measurements on 103 pairs, whatever face was measured, and the conduction offsets on 40, many of them derived from measured gaps. They were 0.91 and 0.93 eV off (root mean square). Half of the valence offsets were within 0.38 eV, but 19 missed by over 1 eV, and the worst by 3.9 eV. Sorted afterwards, those with a face that is said to be made neutral by a partly filled plane, or with a warning of a field, did no better than predicting no change, and those with a gap of over 6 eV were about 1.2 eV off. The work and the dipole are unchecked. About a fifth of the library was added after this comparison: most of its magnets, ordered alloys and semimetals, every crystal of over 24 atoms, and those with Pr, Nd or a noble gas.", "properties": {"valence offset": {"bar": "missed, with a mean error in a change of 0.92 eV, against a bar of 0.35 and 1.76 for predicting no change", "least_change_taken_as_resolved": "0.95 eV"}, "conduction offset": {"bar": "missed, with a mean error in a change of 0.70 eV, against a bar of 0.35 and 1.42 for predicting no change", "least_change_taken_as_resolved": "0.95 eV"}}}, "warnings": ["Spin–orbit coupling may close or invert HgCdTe₂'s gap, which these edges don't allow for, so they may be out by a few tenths of an eV.", "Under this face, HgCdTe₂'s ordered cell has planes with unlike shares of Hg and Cd, where a random alloy's are alike. So its bare levels and the values belong to this ordering and ending, and needn't be the alloy's.", "HgCdTe₂ is a small ordered cell, which stands for a crystal whose mixed atoms are usually disordered. Its gap and band edges may differ from a random one's by a few tenths of an eV.", "Nothing tests how far the two crystals would react in time, or whether this interface could be grown. Other faces, endings or oxygen contents can give very different values."], "caution": "Some of these results are doubtful; see the notes after them.", "substrate": {"formula": "Te", "space_group": "P3_121", "lattice_lengths_A": [4.467, 4.467, 5.95], "face": "(10-10)", "cells_in_the_ending": 1, "outer_planes_before_relaxing": "Te, Te at 1.0 Å, Te at 2.1 Å", "hse06_gap_eV": 0.41, "r2scan_rvv10_gap_without_spin_orbit_coupling_eV": 0.34, "spin_orbit_coupling_included": true, "bare_ionisation_energy_eV": 4.7, "bare_electron_affinity_eV": 4.29}, "film": {"formula": "HgCdTe2", "space_group": "P-4m2", "lattice_lengths_A": [4.609, 4.609, 6.555], "face": "(001)", "cells_in_the_ending": 2, "outer_planes_before_relaxing": "Hg, Te₂ at 1.6 Å", "on_the_relaxed_bare_face": "each element's outermost atom lies at a depth of 0.0 Å for Hg, 0.1 Å for Te and 1.9 Å for Cd", "note": "The lattice lengths are the unstrained crystal's, and the bare levels the strained film's.", "hse06_gap_eV": 0.43, "r2scan_rvv10_gap_without_spin_orbit_coupling_eV": 0.29, "spin_orbit_coupling_included": true, "bare_ionisation_energy_eV": 4.97, "bare_electron_affinity_eV": 4.54}, "fit": "8 cells of HgCdTe₂(001) on 6 of Te(10-10), with [100] along [1-210], in 159.5 Å² and 236 atoms; the film is strained by −3.1% and −3.2% in the plane and +4.4% along its normal", "values": {"valence_offset_eV": -0.13, "conduction_offset_eV": -0.11, "work_of_separation_J_per_m2": 0.28, "shortest_distance_across_A": 3.41, "interface_dipole_eV": 0.14, "alignment": "between types I and II, as the two conduction edges are nearly level"}, "standard_errors": {}, "definitions": {"valence_offset_eV": "The film's valence edge less the substrate's.", "conduction_offset_eV": "The film's conduction edge less the substrate's.", "work_of_separation_J_per_m2": "The energy to part the interface into two relaxed slabs, with the film still strained.", "shortest_distance_across_A": "The shortest distance between an atom of the substrate and one of the film.", "interface_dipole_eV": "How far joining raises the film's levels against the substrate's, from where a common vacuum level puts them."}, "search": ["the learned potential PET-MAD, with D3's dispersion, relaxed 32 placings, and has a work of separation of 0.27 J/m² for this one", "Te ends, before relaxing and in one cell of its face, in Te, Te at 1.0 Å, Te at 2.1 Å", "HgCdTe₂(001) is made neutral by a partly filled outer plane, and ends, before relaxing and in 2 cells of its face, in Hg, Te₂ at 1.6 Å", "HgCdTe₂'s indices are on its ordered cell's axes, and its (001) is the (100) face of its parent zincblende"], "other_endings": [], "bonding": "shortest distance across 3.41 Å (Hg–Te, the film's atom first); contacts within 1.17 times their covalent radii and 0.7 Å of both atoms' shortest: none", "structure": {"cell_A": [[8.933, 0.0, 0.0], [0.0, 17.851, 0.0], [0.0, 0.0, 64.0]], "symbols": "Te Te Te Te Te Te Te Te Te Te Te Te Te Te Te Te Te Te Te Te Te Te Te Te Te Te Te Te Te Te Te Te Te Te Te Te Te Te Te Te Te Te Te Te Te Te Te Te Te Te Te Te Te Te Te Te Te Te Te Te Te Te Te Te Te Te Te Te Te Te Te Te Te Te Te Te Te Te Te Te Te Te Te Te Te Te Te Te Te Te Te Te Te Te Te Te Te Te Te Te Te Te Te Te Te Te Te Te Hg Te Te Cd Cd Te Te Hg Hg Te Te Cd Cd Te Te Hg Hg Te Te Cd Cd Te Te Hg Hg Te Te Cd Cd Te Te Hg Hg Te Te Cd Cd Te Te Hg Hg Te Te Cd Cd Te Te Hg Hg Te Te Cd Cd Te Te Hg Hg Te Te Cd Cd Te Te Hg Hg Te Te Cd Cd Te Te Hg Hg Te Te Cd Cd Te Te Hg Hg Te Te Cd Cd Te Te Hg Hg Te Te Cd Cd Te Te Hg Hg Te Te Cd Cd Te Te Hg Hg Te Te Cd Cd Te Te Hg Hg Te Te Cd Cd Te Te Hg Hg Te Te Cd Cd Te Te Hg", "substrate_atoms": 108, "positions_from_the_learned_potential_A": [[2.75, 17.74, 7.65], [1.07, 1.9, 8.56], [2.82, 3.88, 9.67], [0.57, 17.84, 11.57], [3.28, 1.98, 12.58], [0.59, 3.97, 13.61], [2.83, 0.0, 15.42], [1.05, 1.98, 16.45], [2.83, 3.97, 17.48], [0.59, 0.0, 19.29], [3.28, 1.98, 20.32], [0.59, 3.97, 21.35], [2.83, 0.0, 23.16], [1.05, 1.98, 24.19], [2.82, 3.97, 25.21], [0.55, 0.11, 27.05], [3.28, 2.03, 28.15], [0.46, 4.06, 29.15], [2.75, 5.84, 7.65], [1.07, 7.85, 8.56], [2.82, 9.83, 9.67], [0.57, 5.94, 11.57], [3.28, 7.93, 12.58], [0.59, 9.92, 13.61], [2.83, 5.95, 15.42], [1.05, 7.93, 16.45], [2.83, 9.92, 17.48], [0.59, 5.95, 19.29], [3.28, 7.93, 20.32], [0.59, 9.92, 21.35], [2.83, 5.95, 23.16], [1.05, 7.93, 24.19], [2.81, 9.94, 25.21], [0.53, 6.01, 27.11], [3.25, 8.01, 28.11], [0.48, 9.96, 29.09], [2.75, 11.79, 7.65], [1.07, 13.8, 8.56], [2.82, 15.78, 9.67], [0.57, 11.89, 11.57], [3.28, 13.88, 12.58], [0.59, 15.87, 13.61], [2.83, 11.9, 15.42], [1.05, 13.88, 16.45], [2.83, 15.87, 17.48], [0.59, 11.9, 19.29], [3.28, 13.88, 20.32], [0.59, 15.87, 21.35], [2.83, 11.9, 23.16], [1.05, 13.88, 24.19], [2.8, 15.88, 25.21], [0.56, 11.99, 27.14], [3.26, 13.98, 28.19], [0.57, 16.01, 29.08], [7.22, 17.74, 7.65], [5.54, 1.9, 8.56], [7.28, 3.88, 9.67], [5.04, 17.84, 11.57], [7.75, 1.98, 12.58], [5.06, 3.97, 13.61], [7.29, 0.0, 15.42], [5.52, 1.98, 16.45], [7.29, 3.97, 17.48], [5.06, 0.0, 19.29], [7.75, 1.98, 20.32], [5.06, 3.97, 21.35], [7.29, 0.0, 23.16], [5.52, 1.98, 24.19], [7.29, 3.97, 25.21], [5.02, 0.09, 27.04], [7.72, 2.07, 28.12], [4.92, 4.09, 29.1], [7.22, 5.84, 7.65], [5.54, 7.85, 8.56], [7.28, 9.83, 9.67], [5.04, 5.94, 11.57], [7.75, 7.93, 12.58], [5.06, 9.92, 13.61], [7.29, 5.95, 15.42], [5.52, 7.93, 16.45], [7.29, 9.92, 17.48], [5.06, 5.95, 19.29], [7.75, 7.93, 20.32], [5.06, 9.92, 21.35], [7.29, 5.95, 23.16], [5.52, 7.93, 24.19], [7.28, 9.93, 25.21], [5.02, 6.03, 27.05], [7.69, 7.99, 28.12], [4.99, 9.97, 29.09], [7.22, 11.79, 7.65], [5.54, 13.8, 8.56], [7.28, 15.78, 9.67], [5.04, 11.89, 11.57], [7.75, 13.88, 12.58], [5.06, 15.87, 13.61], [7.29, 11.9, 15.42], [5.52, 13.88, 16.45], [7.29, 15.87, 17.48], [5.06, 11.9, 19.29], [7.75, 13.88, 20.32], [5.06, 15.87, 21.35], [7.29, 11.9, 23.16], [5.52, 13.88, 24.19], [7.26, 15.88, 25.21], [5.03, 12.0, 27.13], [7.75, 13.98, 28.25], [4.95, 16.02, 29.09], [6.97, 0.06, 56.35], [4.34, 0.07, 56.22], [0.66, 0.07, 56.22], [0.27, 2.3, 54.46], [4.74, 2.3, 54.46], [2.5, 2.31, 52.75], [2.5, 15.67, 52.75], [6.97, 0.06, 51.03], [2.5, 0.06, 51.03], [4.74, 0.06, 49.31], [0.27, 0.06, 49.31], [0.27, 2.3, 47.61], [4.74, 2.3, 47.61], [2.5, 2.3, 45.91], [2.5, 15.68, 45.91], [6.97, 0.06, 44.19], [2.5, 0.06, 44.19], [4.74, 0.06, 42.47], [0.27, 0.06, 42.47], [0.27, 2.3, 40.76], [4.74, 2.3, 40.76], [2.5, 2.3, 39.06], [2.5, 15.68, 39.06], [6.97, 0.06, 37.34], [2.5, 0.06, 37.34], [4.72, 0.08, 35.63], [0.28, 0.08, 35.64], [0.24, 2.31, 33.92], [4.79, 2.32, 33.92], [2.51, 2.66, 32.2], [2.53, 15.25, 32.26], [2.54, 0.03, 32.01], [6.97, 8.99, 56.35], [4.34, 9.0, 56.22], [0.66, 9.0, 56.22], [0.27, 11.23, 54.46], [4.74, 11.23, 54.46], [2.5, 11.23, 52.75], [2.5, 6.75, 52.75], [6.97, 8.99, 51.03], [2.5, 8.99, 51.03], [4.74, 8.99, 49.31], [0.27, 8.99, 49.31], [0.27, 11.22, 47.61], [4.74, 11.22, 47.61], [2.5, 11.22, 45.91], [2.5, 6.76, 45.91], [6.97, 8.99, 44.19], [2.5, 8.99, 44.19], [4.74, 8.99, 42.47], [0.27, 8.99, 42.47], [0.27, 11.22, 40.76], [4.74, 11.22, 40.76], [2.5, 11.22, 39.06], [2.5, 6.76, 39.06], [6.97, 8.99, 37.34], [2.5, 8.99, 37.34], [4.72, 8.96, 35.6], [0.28, 8.97, 35.61], [0.28, 11.21, 33.92], [4.73, 11.21, 33.91], [2.5, 11.64, 32.16], [2.47, 6.37, 32.1], [2.49, 9.0, 31.91], [2.5, 4.53, 56.35], [8.8, 4.53, 56.22], [5.13, 4.53, 56.22], [4.74, 6.77, 54.46], [0.27, 6.77, 54.46], [6.97, 6.77, 52.75], [6.97, 2.28, 52.75], [2.5, 4.53, 51.03], [6.97, 4.53, 51.03], [0.27, 4.53, 49.31], [4.74, 4.53, 49.31], [4.74, 6.76, 47.61], [0.27, 6.76, 47.61], [6.97, 6.76, 45.91], [6.97, 2.3, 45.91], [2.5, 4.53, 44.19], [6.97, 4.53, 44.19], [0.27, 4.53, 42.47], [4.74, 4.53, 42.47], [4.74, 6.76, 40.76], [0.27, 6.76, 40.76], [6.97, 6.76, 39.06], [6.97, 2.3, 39.06], [2.5, 4.53, 37.34], [6.97, 4.53, 37.34], [0.25, 4.54, 35.62], [4.74, 4.54, 35.62], [4.74, 6.73, 33.85], [0.24, 6.75, 33.87], [6.95, 7.14, 32.1], [6.98, 1.88, 32.16], [7.05, 4.51, 31.72], [2.5, 13.45, 56.35], [8.8, 13.46, 56.22], [5.13, 13.46, 56.22], [4.74, 15.69, 54.46], [0.27, 15.69, 54.46], [6.97, 15.7, 52.75], [6.97, 11.21, 52.75], [2.5, 13.45, 51.03], [6.97, 13.45, 51.03], [0.27, 13.45, 49.31], [4.74, 13.45, 49.31], [4.74, 15.68, 47.61], [0.27, 15.68, 47.61], [6.97, 15.68, 45.91], [6.97, 11.22, 45.91], [2.5, 13.45, 44.19], [6.97, 13.45, 44.19], [0.27, 13.45, 42.47], [4.74, 13.45, 42.47], [4.74, 15.68, 40.76], [0.27, 15.68, 40.76], [6.97, 15.68, 39.06], [6.97, 11.22, 39.06], [2.5, 13.45, 37.34], [6.97, 13.45, 37.34], [0.25, 13.42, 35.65], [4.75, 13.42, 35.64], [4.78, 15.66, 33.99], [0.29, 15.66, 33.99], [7.0, 16.1, 32.25], [6.97, 10.86, 32.17], [7.01, 13.48, 31.85]], "relaxed_positions_A": [[2.75, 17.74, 7.65], [1.07, 1.9, 8.56], [2.82, 3.88, 9.67], [0.57, 17.84, 11.57], [3.28, 1.98, 12.58], [0.59, 3.97, 13.61], [2.83, 0.0, 15.42], [1.05, 1.98, 16.45], [2.83, 3.97, 17.48], [0.59, 0.0, 19.29], [3.28, 1.98, 20.32], [0.59, 3.97, 21.35], [2.83, 0.0, 23.16], [1.05, 1.98, 24.19], [2.82, 3.97, 25.21], [0.57, 0.09, 27.03], [3.26, 2.01, 28.08], [0.48, 4.05, 29.12], [2.75, 5.84, 7.65], [1.07, 7.85, 8.56], [2.82, 9.83, 9.67], [0.57, 5.94, 11.57], [3.28, 7.93, 12.58], [0.59, 9.92, 13.61], [2.83, 5.95, 15.42], [1.05, 7.93, 16.45], [2.83, 9.92, 17.48], [0.59, 5.95, 19.29], [3.28, 7.93, 20.32], [0.59, 9.92, 21.35], [2.83, 5.95, 23.16], [1.05, 7.93, 24.19], [2.81, 9.93, 25.22], [0.55, 6.0, 27.07], [3.25, 7.97, 28.05], [0.48, 9.95, 29.07], [2.75, 11.79, 7.65], [1.07, 13.8, 8.56], [2.82, 15.78, 9.67], [0.57, 11.89, 11.57], [3.28, 13.88, 12.58], [0.59, 15.87, 13.61], [2.83, 11.9, 15.42], [1.05, 13.88, 16.45], [2.83, 15.87, 17.48], [0.59, 11.9, 19.29], [3.28, 13.88, 20.32], [0.59, 15.87, 21.35], [2.83, 11.9, 23.16], [1.05, 13.88, 24.19], [2.81, 15.87, 25.21], [0.57, 11.97, 27.12], [3.26, 13.96, 28.16], [0.57, 15.99, 29.06], [7.22, 17.74, 7.65], [5.54, 1.9, 8.56], [7.28, 3.88, 9.67], [5.04, 17.84, 11.57], [7.75, 1.98, 12.58], [5.06, 3.97, 13.61], [7.29, 0.0, 15.42], [5.52, 1.98, 16.45], [7.29, 3.97, 17.48], [5.06, 0.0, 19.29], [7.75, 1.98, 20.32], [5.06, 3.97, 21.35], [7.29, 0.0, 23.16], [5.52, 1.98, 24.19], [7.29, 3.97, 25.22], [5.04, 0.07, 27.01], [7.72, 2.04, 28.09], [4.92, 4.06, 29.07], [7.22, 5.84, 7.65], [5.54, 7.85, 8.56], [7.28, 9.83, 9.67], [5.04, 5.94, 11.57], [7.75, 7.93, 12.58], [5.06, 9.92, 13.61], [7.29, 5.95, 15.42], [5.52, 7.93, 16.45], [7.29, 9.92, 17.48], [5.06, 5.95, 19.29], [7.75, 7.93, 20.32], [5.06, 9.92, 21.35], [7.29, 5.95, 23.16], [5.52, 7.93, 24.19], [7.28, 9.93, 25.21], [5.03, 6.0, 27.03], [7.7, 7.97, 28.06], [4.98, 9.94, 29.07], [7.22, 11.79, 7.65], [5.54, 13.8, 8.56], [7.28, 15.78, 9.67], [5.04, 11.89, 11.57], [7.75, 13.88, 12.58], [5.06, 15.87, 13.61], [7.29, 11.9, 15.42], [5.52, 13.88, 16.45], [7.29, 15.87, 17.48], [5.06, 11.9, 19.29], [7.75, 13.88, 20.32], [5.06, 15.87, 21.35], [7.29, 11.9, 23.16], [5.52, 13.88, 24.19], [7.27, 15.88, 25.21], [5.04, 11.97, 27.13], [7.75, 13.96, 28.2], [4.96, 16.0, 29.07], [6.95, 0.06, 56.33], [4.32, 0.07, 56.19], [0.65, 0.07, 56.2], [0.26, 2.3, 54.43], [4.73, 2.3, 54.43], [2.49, 2.3, 52.73], [2.49, 15.67, 52.73], [6.96, 0.06, 51.01], [2.49, 0.06, 51.01], [4.72, 0.06, 49.29], [0.26, 0.06, 49.29], [0.26, 2.29, 47.59], [4.72, 2.29, 47.59], [2.49, 2.29, 45.88], [2.49, 15.68, 45.88], [6.96, 0.06, 44.17], [2.49, 0.06, 44.17], [4.72, 0.06, 42.45], [0.26, 0.06, 42.45], [0.26, 2.29, 40.74], [4.72, 2.29, 40.74], [2.49, 2.29, 39.04], [2.49, 15.68, 39.04], [6.96, 0.06, 37.32], [2.49, 0.06, 37.32], [4.71, 0.09, 35.63], [0.28, 0.08, 35.63], [0.25, 2.31, 33.91], [4.78, 2.32, 33.9], [2.5, 2.66, 32.18], [2.53, 15.26, 32.26], [2.53, 0.03, 31.98], [6.95, 8.99, 56.33], [4.32, 8.99, 56.19], [0.65, 8.99, 56.2], [0.26, 11.22, 54.43], [4.73, 11.23, 54.43], [2.49, 11.23, 52.73], [2.49, 6.74, 52.73], [6.96, 8.99, 51.01], [2.49, 8.99, 51.01], [4.72, 8.99, 49.29], [0.26, 8.99, 49.29], [0.26, 11.22, 47.59], [4.72, 11.22, 47.59], [2.49, 11.22, 45.88], [2.49, 6.76, 45.88], [6.96, 8.99, 44.17], [2.49, 8.99, 44.17], [4.72, 8.99, 42.45], [0.26, 8.99, 42.45], [0.26, 11.22, 40.74], [4.72, 11.22, 40.74], [2.49, 11.22, 39.04], [2.49, 6.76, 39.04], [6.96, 8.99, 37.32], [2.49, 8.99, 37.32], [4.7, 8.96, 35.6], [0.27, 8.97, 35.6], [0.28, 11.21, 33.9], [4.73, 11.21, 33.9], [2.49, 11.63, 32.16], [2.46, 6.37, 32.09], [2.49, 9.0, 31.88], [2.49, 4.52, 56.33], [8.79, 4.53, 56.19], [5.12, 4.53, 56.2], [4.72, 6.76, 54.43], [0.26, 6.76, 54.43], [6.96, 6.77, 52.73], [6.96, 2.28, 52.73], [2.49, 4.52, 51.01], [6.96, 4.52, 51.01], [0.26, 4.52, 49.29], [4.72, 4.52, 49.29], [4.72, 6.76, 47.59], [0.26, 6.76, 47.59], [6.96, 6.76, 45.88], [6.96, 2.29, 45.88], [2.49, 4.52, 44.17], [6.96, 4.52, 44.17], [0.26, 4.52, 42.45], [4.72, 4.52, 42.45], [4.72, 6.76, 40.74], [0.26, 6.76, 40.74], [6.96, 6.76, 39.04], [6.96, 2.29, 39.04], [2.49, 4.52, 37.32], [6.96, 4.52, 37.32], [0.24, 4.55, 35.61], [4.74, 4.55, 35.61], [4.72, 6.74, 33.84], [0.24, 6.75, 33.84], [6.94, 7.14, 32.09], [6.98, 1.89, 32.15], [7.05, 4.51, 31.7], [2.49, 13.45, 56.33], [8.79, 13.46, 56.19], [5.12, 13.45, 56.2], [4.72, 15.69, 54.43], [0.26, 15.69, 54.43], [6.96, 15.69, 52.73], [6.96, 11.21, 52.73], [2.49, 13.45, 51.01], [6.96, 13.45, 51.01], [0.26, 13.45, 49.29], [4.72, 13.45, 49.29], [4.72, 15.68, 47.59], [0.26, 15.68, 47.59], [6.96, 15.68, 45.88], [6.96, 11.22, 45.88], [2.49, 13.45, 44.17], [6.96, 13.45, 44.17], [0.26, 13.45, 42.45], [4.72, 13.45, 42.45], [4.72, 15.68, 40.74], [0.26, 15.68, 40.74], [6.96, 15.68, 39.04], [6.96, 11.22, 39.04], [2.49, 13.45, 37.32], [6.96, 13.45, 37.32], [0.24, 13.42, 35.64], [4.74, 13.42, 35.64], [4.78, 15.67, 33.98], [0.29, 15.67, 33.98], [7.0, 16.09, 32.25], [6.96, 10.86, 32.17], [7.01, 13.48, 31.84]], "largest_force_eV_per_A": 0.025}, "notes_on_the_results": {"warnings": ["HgCdTe₂'s bare levels, and so the dipole, are those of its partly filled plane, and may be far from a real surface's. So may the line-up, where the crystals hardly bond.", "The joined cell has rearranged, moving an atom of Hg in HgCdTe₂ by 1.5 Å, and another search could end elsewhere.", "Alone, the slab of HgCdTe₂ has rearranged, moving an atom of Hg by 1.5 Å, much as in the joined cell. Its bare levels are that slab's, and the work is measured against it."]}, "run_times": ["structure search with the learned potential PET-MAD and D3 (236 atoms): 561 s on 16 vCPUs (AMD EPYC).", "r²SCAN+rVV10 potentials and edges of a bulk crystal in our DFT code, 2 runs (3 to 4 atoms): 4 s each on 16 vCPUs (AMD EPYC).", "HSE06 band edges of a bulk crystal in our DFT code, 2 runs (3 to 4 atoms): 7 to 8 s each on 16 vCPUs (AMD EPYC).", "r²SCAN+rVV10 relaxation of a slab in our DFT code (236 atoms): 462 s on 60 vCPUs (AMD EPYC).", "r²SCAN+rVV10 single point of a slab in our DFT code (236 atoms): 421 s on 60 vCPUs (AMD EPYC).", "r²SCAN+rVV10 relaxation of a slab in our DFT code, 2 runs (108 to 128 atoms): 202 to 381 s each on 16 vCPUs (AMD EPYC).", "r²SCAN+rVV10 single point of a slab in our DFT code, 2 runs (108 to 128 atoms): 176 to 295 s each on 16 vCPUs (AMD EPYC).", "r²SCAN+rVV10 relaxation of a slab in our DFT code, with no result as it stopped with an error, 2 runs: 246 to 256 s each on 16 vCPUs (AMD EPYC)."]}